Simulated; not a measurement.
{"formula": "TaRhSe4", "space_group": "Pmn2_1", "property": "Bader charges", "method": {"name": "r²SCAN+rVV10, with Bader's analysis of the density", "program": "our DFT code", "known_error": "In our tests on over 100 crystals, our DFT code's and VASP's mean charges of an element differed by 0.01 e in the median, and by about 0.3 e at most, in perchlorates, where our DFT code's match a calculation with all the electrons."}, "notes": ["Sites are numbered by element in the order of the structure's list, and are given only where an element's atoms differ by 0.05 e or more.", "A Bader charge is not an oxidation state: in a salt it's usually smaller, and in an alloy it also counts how the atoms share the space.", "Our own script averages the atoms' charges, and gives any maximum of the density on a bond between two like atoms of a non-metal or metalloid to those atoms.", "The values leave out spin–orbit coupling."], "caution": "The crystal's structure or ground state is in some doubt; see the notes after the results.", "structure": {"cell": {"a": 3.58, "b": 11.819, "c": 12.401}, "sites": [["Rh", "2a", 0, 0.0327, 0], ["Rh", "2a", 0, 0.2441, 0.4957], ["Ta", "2a", 0, 0.5514, 1.0014], ["Ta", "2a", 0, 0.7619, 0.4965], ["Se", "2a", 0, 0.0618, 0.3947], ["Se", "2a", 0, 0.1846, 0.8581], ["Se", "2a", 0, 0.3492, 0.1095], ["Se", "2a", 0, 0.3946, 0.6396], ["Se", "2a", 0, 0.56, 0.3897], ["Se", "2a", 0, 0.697, 0.8618], ["Se", "2a", 0, 0.8506, 0.1006], ["Se", "2a", 0, 0.9097, 0.6344]], "relaxed_in": "r²SCAN+rVV10", "starting_structure": "a guess, made by putting other elements into another crystal's structure, and relaxing or resizing it with learned potentials"}, "values": {"mean_charges_e": {"Rh": 0.19, "Ta": 1.86, "Se": -0.51}, "charges_of_unlike_sites_e": {"Se1": -0.14, "Se2": -0.64, "Se3": -0.83, "Se4": -0.63, "Se5": -0.83, "Se6": -0.44, "Se7": -0.14, "Se8": -0.45}, "mean_basin_volumes_Å3": {"Rh": 14.9, "Ta": 12.9, "Se": 25.8}}, "ground_state": {"method": "r²SCAN+rVV10", "program": "our DFT code", "energy_above_hull_meV_per_atom": 0, "magnetic_order": "none"}, "notes_on_the_results": {"notes": ["The remaining notes are on the crystal's structure and ground state.", "The ground state's band edges weren't searched for again with spin–orbit coupling, so its gap with that may be too wide.", "In r²SCAN+rVV10, a gap as narrow as this crystal's is often half the real one, or less."]}, "run_times": {"this_property": ["Our DFT code, r²SCAN+rVV10 single point with Bader charges (24 atoms, 108 k-points): 72 s on 16 vCPUs (Intel Xeon)."]}}